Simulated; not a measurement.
{"material": "P6₃/mmc Ti₂AlN(0001) on P6₃mc BeO(10-10)", "family": "metals on semiconductors and insulators", "design": {"substrate": "BeO", "film": "Ti2AlN", "fit": 1}, "method": "One abrupt interface between two stoichiometric slabs in vacuum, at 0 K, with the film strained to the substrate. Indices are on the axes of each space group's standard setting. Each crystal was relaxed beforehand in r²SCAN+rVV10 in VASP. The learned potential PET-MAD ranked its faces and endings, and with D3 chose the arrangement, and but for magnetic metals and some other magnets set the film's thinning and inner displacements and each slab's far face, which DFT holds as they are. r²SCAN+rVV10 in our DFT code (PAW, 480 eV, dipole correction) relaxed up to 6 Å on each side of the interface, and the same atoms of each slab alone, for up to three pairs of endings. The values are those of the pair with the highest work of separation less the cost of its two cuts, which is the potential's less what the bare slabs gain in DFT. Band edges are those of the unstrained bulk crystals in HSE06, plus any spin–orbit shift from r²SCAN in VASP, lined up by the atoms' potentials in each slab's middle, and followed to the interface along any field there.", "check_against_measurements": {"summary": "The barriers were compared with published measurements on 249 pairs, whatever face was measured and with a pair's two barriers related by its measured gap, and were 0.45 eV off for electrons and 0.53 for holes (root mean square), with the largest misses on wide gaps. Their differences between two substrates under one metal beat predicting none, though for electrons only narrowly without the gaps of over 5 eV, but those between two metals on one substrate didn't: they were 0.44 eV off against 0.38, though 70% of those measured at 0.2 eV or more had the right sign. The works were compared with those of 62 pairs, mostly from liquid drops on ceramics or glass and then raised by 28% (the median by which the solid metals' calculated surface energies exceed their liquids' measured surface tensions), and were 0.76 J/m² too high on average, most of all on nitrides, SiC and diamond, and their differences were worse than predicting none (1.04 against 0.54 J/m²). The dipole is unchecked. Where two metals' barriers were calculated to differ by 0.65 eV or more, the measured difference was typically a third of that, so a ranking of metals is the calculation's, and may not hold in real contacts. The 25 electron barriers that were calculated at 0.6 eV or less, with 1.5 eV or more for holes, were 0.5 eV too low on average. About a fifth of the library was added after this comparison: most of its magnets, ordered alloys and semimetals, every crystal of over 24 atoms, and those with Pr, Nd or a noble gas. Eleven electron barriers with those metals, seven of them Cr's, were then 0.77 eV off, or 0.43 without Cr on BN, which was 2.2 eV too low. Three more were stopped unfinished.", "properties": {"electron barrier": {"bar": "missed, with an error in a change of substrate of 0.63 eV, against a bar of 0.40 and 1.31 for predicting no change", "least_change_taken_as_resolved": "0.65 eV"}, "hole barrier": {"bar": "missed, with an error in a change of substrate of 0.80 eV, against a bar of 0.40 and 1.71 for predicting no change", "least_change_taken_as_resolved": "0.8 eV"}}, "failed": {"a barrier's change between two metals on one substrate": "an error of 0.44 eV, against a bar of 0.40 and 0.38 for predicting no change", "work of separation": "an error in a change of 1.04 J/m², against a bar of 0.45 and 0.54 for predicting no change"}}, "known_limit": "Against measurements of liquid metals on crystals with a gap, this method's works of separation did worse than predicting no change. They are those of ideal, clean faces, and can be many times the measured ones, above all on diamond, SiC and nitrides.", "warnings": ["Nothing tests how far the two crystals would react in time, or whether this interface could be grown. Other faces, endings or oxygen contents can give very different values."], "substrate": {"formula": "BeO", "space_group": "P6_3mc", "lattice_lengths_A": [2.689, 2.689, 4.366], "face": "(10-10)", "cells_in_the_ending": 1, "outer_planes_before_relaxing": "BeO, BeO at 0.8 Å, BeO at 2.3 Å", "on_the_relaxed_bare_face": "each element's outermost atom lies at a depth of 0.0 Å for O and 0.2 Å for Be", "hse06_gap_eV": 9.59, "r2scan_rvv10_gap_without_spin_orbit_coupling_eV": 8.51, "spin_orbit_coupling_included": false, "bare_ionisation_energy_eV": 8.48, "bare_electron_affinity_eV": -1.11}, "film": {"formula": "Ti2AlN", "space_group": "P6_3/mmc", "lattice_lengths_A": [2.975, 2.975, 13.605], "face": "(0001)", "cells_in_the_ending": 1, "outer_planes_before_relaxing": "Ti, N at 1.2 Å, Ti at 2.3 Å", "on_the_relaxed_bare_face": "each element's outermost atom lies at a depth of 0.0 Å for Ti, 1.1 Å for N and 4.5 Å for Al", "note": "The lattice lengths are the unstrained crystal's, and the bare levels the strained film's.", "bare_work_function_eV": 4.9}, "fit": "3 cells of Ti₂AlN(0001) on 2 of BeO(10-10), with [01-10] along [1-21-3], in 23.5 Å² and 80 atoms; the film is strained by +4.3% and −2.2% in the plane and −0.5% along its normal", "values": {"electron_barrier_eV": 4.47, "hole_barrier_eV": 5.13, "work_of_separation_J_per_m2": 1.68, "shortest_distance_across_A": 2.13, "interface_dipole_eV": 1.54}, "standard_errors": {}, "definitions": {"electron_barrier_eV": "The substrate's conduction edge less the Fermi level.", "hole_barrier_eV": "The Fermi level less the substrate's valence edge.", "work_of_separation_J_per_m2": "The energy to part the interface into two relaxed slabs, with the film still strained.", "shortest_distance_across_A": "The shortest distance between an atom of the substrate and one of the film.", "interface_dipole_eV": "How far joining raises the film's levels against the substrate's, from where a common vacuum level puts them."}, "search": ["the learned potential PET-MAD, with D3's dispersion, relaxed 32 placings of 2 pairs of endings, and has a work of separation of 2.28 J/m² for this one", "BeO ends, before relaxing and in one cell of its face, in BeO, BeO at 0.8 Å, BeO at 2.3 Å", "Ti₂AlN ends, before relaxing and in one cell of its face, in Ti, N at 1.2 Å, Ti at 2.3 Å"], "other_endings": ["in the same DFT with Ti₂AlN ending in Al, Ti at 2.2 Å, which ranks 0.84 J/m² behind: electron barrier 4.26 eV, hole barrier 5.33 eV, dipole +1.01 eV and work of separation 0.84 J/m², with a bare work function of 4.16 eV for Ti₂AlN and Al–O nearest across (its joined cell's furthest atom, of Al, moved 0.27 Å)"], "bonding": "shortest distance across 2.13 Å (Ti–O, the film's atom first); contacts within 1.17 times their covalent radii and 0.7 Å of both atoms' shortest: Ti–O 8.5 per nm² at 2.13–2.47 Å, Ti–Be 17.0 per nm² at 2.43–2.92 Å", "structure": {"cell_A": [[2.689, 4.366, 0.0], [-2.689, 4.366, 0.0], [0.0, 0.0, 43.2]], "symbols": "Be O Be O Be O Be O Be O Be O Be O Be O Be O Be O Be O Be O Be O Be O Be O Be O Be O Be O Be O Be O Be O Be O Be O Be O Be O Be O Be O Be O Al Ti N Ti Al Ti N Ti Al Ti N Ti Al Ti N Ti Al Ti N Ti Al Ti N Ti", "substrate_atoms": 56, "positions_from_the_learned_potential_A": [[-0.0, 8.59, 7.83], [-0.0, 7.11, 7.61], [1.34, 2.2, 8.24], [-1.35, 4.9, 8.31], [1.34, 4.35, 9.93], [1.34, 2.72, 9.9], [-0.0, 6.56, 10.65], [-0.0, 4.9, 10.66], [-0.0, 8.73, 12.21], [-0.0, 7.08, 12.21], [-1.34, 6.55, 12.99], [-1.34, 4.9, 12.99], [1.34, 4.37, 14.54], [1.34, 2.72, 14.54], [-0.0, 6.55, 15.32], [-0.0, 4.9, 15.32], [-0.0, 8.73, 16.87], [-0.0, 7.08, 16.87], [-1.34, 6.55, 17.64], [-1.34, 4.9, 17.64], [1.35, 4.36, 19.17], [1.34, 2.72, 19.2], [-0.01, 2.17, 19.92], [-0.01, 0.53, 19.99], [2.68, 4.38, 21.55], [-0.06, 7.11, 21.54], [-1.4, 6.42, 22.21], [-1.29, 4.85, 22.2], [-0.0, 4.23, 7.83], [-0.0, 2.74, 7.61], [-1.35, 2.2, 8.24], [1.34, 4.9, 8.31], [-1.34, 4.35, 9.93], [-1.35, 2.72, 9.9], [-0.0, 2.19, 10.65], [-0.0, 0.54, 10.66], [-0.0, 4.37, 12.21], [-0.0, 2.72, 12.21], [1.34, 6.55, 12.99], [1.34, 4.9, 12.99], [-1.34, 4.37, 14.54], [-1.34, 2.72, 14.54], [-0.0, 2.18, 15.32], [-0.0, 0.53, 15.32], [-0.0, 4.37, 16.87], [-0.0, 2.72, 16.87], [1.34, 6.55, 17.64], [1.34, 4.9, 17.64], [-1.34, 4.37, 19.18], [-1.35, 2.73, 19.21], [-0.01, 6.55, 19.94], [0.03, 4.91, 19.98], [0.05, 4.35, 21.5], [-0.0, 2.71, 21.47], [-1.38, 2.27, 22.2], [1.38, 4.98, 22.49], [1.05, 1.77, 35.59], [-0.7, 1.77, 33.37], [0.2, 3.22, 32.21], [-1.59, 6.13, 31.06], [-0.67, 1.77, 28.87], [-1.58, 6.12, 26.66], [0.2, 3.24, 25.52], [-0.68, 1.79, 24.49], [-1.64, 3.23, 35.59], [-0.7, 7.59, 33.37], [-2.49, 4.68, 32.21], [-1.59, 3.22, 31.06], [-0.67, 7.59, 28.87], [-1.59, 3.24, 26.66], [-2.48, 4.67, 25.52], [-0.67, 7.56, 24.43], [1.05, 4.68, 35.59], [-0.7, 4.68, 33.37], [0.2, 6.13, 32.21], [1.1, 4.68, 31.06], [-0.67, 4.68, 28.87], [1.09, 4.67, 26.66], [0.18, 6.11, 25.51], [-0.8, 4.69, 24.23]], "relaxed_positions_A": [[-0.0, 8.59, 7.83], [-0.0, 7.11, 7.61], [1.34, 2.2, 8.24], [-1.35, 4.9, 8.31], [1.34, 4.35, 9.93], [1.34, 2.72, 9.9], [-0.0, 6.56, 10.65], [0.0, 4.9, 10.66], [0.0, 8.73, 12.21], [0.0, 7.08, 12.21], [-1.34, 6.55, 12.99], [-1.34, 4.9, 12.99], [1.34, 4.37, 14.54], [1.34, 2.72, 14.54], [0.0, 6.55, 15.32], [0.0, 4.9, 15.32], [0.0, 8.73, 16.87], [0.0, 7.08, 16.87], [-1.34, 6.55, 17.64], [-1.34, 4.9, 17.64], [1.35, 4.36, 19.2], [1.34, 2.71, 19.18], [-0.01, 2.18, 19.95], [-0.01, 0.53, 19.99], [2.68, 4.38, 21.58], [-0.06, 7.11, 21.5], [-1.4, 6.46, 22.28], [-1.31, 4.88, 22.23], [-0.0, 4.23, 7.83], [-0.0, 2.74, 7.61], [-1.35, 2.2, 8.24], [1.34, 4.9, 8.31], [-1.34, 4.35, 9.93], [-1.35, 2.72, 9.9], [-0.0, 2.19, 10.65], [0.0, 0.54, 10.66], [0.0, 4.37, 12.21], [0.0, 2.72, 12.21], [1.34, 6.55, 12.99], [1.34, 4.9, 12.99], [-1.34, 4.37, 14.54], [-1.34, 2.72, 14.54], [0.0, 2.18, 15.32], [0.0, 0.53, 15.32], [0.0, 4.37, 16.87], [0.0, 2.72, 16.87], [1.34, 6.55, 17.64], [1.34, 4.9, 17.64], [-1.35, 4.37, 19.21], [-1.35, 2.72, 19.19], [-0.02, 6.55, 19.96], [0.02, 4.9, 19.98], [0.04, 4.35, 21.54], [-0.02, 2.71, 21.49], [-1.42, 2.27, 22.26], [1.37, 4.95, 22.47], [1.19, 1.8, 35.65], [-0.57, 1.8, 33.43], [0.33, 3.25, 32.27], [-1.46, 6.16, 31.12], [-0.54, 1.79, 28.93], [-1.47, 6.15, 26.69], [0.3, 3.27, 25.53], [-0.59, 1.8, 24.5], [-1.5, 3.25, 35.65], [-0.57, 7.62, 33.43], [-2.36, 4.71, 32.27], [-1.46, 3.25, 31.12], [-0.54, 7.62, 28.93], [-1.47, 3.26, 26.69], [-2.36, 4.7, 25.55], [-0.59, 7.6, 24.47], [1.19, 4.71, 35.65], [-0.57, 4.71, 33.43], [0.33, 6.16, 32.27], [1.23, 4.71, 31.12], [-0.54, 4.71, 28.93], [1.2, 4.7, 26.7], [0.29, 6.15, 25.54], [-0.69, 4.72, 24.26]], "largest_force_eV_per_A": 0.061}, "run_times": ["structure search with the learned potential PET-MAD and D3 (80 atoms): 136 s on 16 vCPUs (Intel Xeon).", "r²SCAN+rVV10 potentials and edges of a bulk crystal in our DFT code (4 atoms): 3 s on 16 vCPUs (AMD EPYC).", "HSE06 band edges of a bulk crystal in our DFT code (4 atoms): 4 s on 16 vCPUs (AMD EPYC).", "r²SCAN+rVV10 relaxation of a slab in our DFT code, 6 runs (24 to 80 atoms): 33 to 391 s each on 16 vCPUs (AMD EPYC).", "r²SCAN+rVV10 single point of a slab in our DFT code, 5 runs (24 to 80 atoms): 11 to 105 s each on 16 vCPUs (AMD EPYC)."]}